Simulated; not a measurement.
{"formula": "Cu2BS3", "space_group": "Cc", "property": "orbital make-up of the electronic states", "method": {"name": "r²SCAN, with Löwdin's projections of the states", "program": "our DFT code", "known_error": "In our tests on 61 crystals, our DFT code and VASP agreed within 0.05 eV on a centre and 1 point on a share nine times in ten, but another choice of orbitals often changes a share by 10 to 60% of itself, and typically moves a centre by 0.1 eV, or by 0.3 for an early metal's d and 0.7 for a metal's p."}, "notes": ["Our DFT code projects the states on free atoms' orbitals, made orthogonal by Löwdin's method, and our own script averages over energy, so counts and shares are approximate.", "A shell's centre is the mean energy of the middle 80% of its filled states, over all its element's atoms, and its marks are the means around their 10% and 90% points. Its count includes its share of the bonds, so a formally empty shell has one too.", "Energies are from the Fermi level, and states are counted down to −12 eV, or −17 for B 2p and S 3p. A shell may have gaps between its marks, so its centre is a mean and needn't be a level. Weight in a distant band can pull a mark far out, and the centre too.", "Densities of states are of both spins, and are converged to about 5%, except beside narrow peaks and in dips. Those at the Fermi level are averaged over about 0.1 eV, so beside a steep edge they take in its tail.", "The rest of the states lies in shells that aren't named, such as most elements' outer s, or in no orbital, as between the atoms. Most metals' empty p shells aren't projected on, so their neighbours' counts and shares take in part of that weight."], "structure": {"cell": {"a": 6.035, "b": 10.742, "c": 5.873, "beta": 107.24}, "sites": [["Cu", "4a", 0, 0.0911, 0], ["Cu", "4a", -0.0001, 0.2518, 0.5003], ["B", "4a", 0.0122, 0.4249, 0.0125], ["S", "4a", 0.3428, 0.4193, 0.1058], ["S", "4a", 0.3894, 0.2235, 0.6057], ["S", "4a", 0.3974, 0.0683, 0.1546]], "relaxed_in": "r²SCAN", "starting_structure": "a guess, made by putting other elements into another crystal's structure, and relaxing or resizing it with learned potentials"}, "values": {"filled_shells": {"Cu 3d": {"electrons_per_atom": 9.6, "centre_eV": -2.45, "lower_mark_eV": -4.3, "upper_mark_eV": -1.0}, "B 2p": {"electrons_per_atom": 2.3, "centre_eV": null, "lower_mark_eV": null, "upper_mark_eV": -2.8}, "S 3p": {"electrons_per_atom": 4.6, "centre_eV": -4.26, "lower_mark_eV": -7.3, "upper_mark_eV": -0.8}}, "states_at_the_fermi_level_per_eV_per_atom": 0.53, "mean_states_per_eV_per_atom_in_ranges_from_the_fermi_level": {"−1.5 to 0 eV": 0.74, "−0.3 to 0 eV": 0.49, "0 to 0.3 eV": 0.47, "0 to 1.5 eV": 0.11}, "shares_at_the_fermi_level_percent": {"S 3p": 55, "Cu 3d": 40, "B 2p": 1, "the rest": 4}, "states_at_the_fermi_level_per_eV_per_atom_of_its_element": {"Cu 3d": 0.63, "B 2p": 0.036, "S 3p": 0.58}}, "ground_state": {"method": "r²SCAN", "program": "our DFT code", "energy_above_hull_meV_per_atom": 2, "magnetic_order": "none"}, "notes_on_the_results": {"notes": ["Part of B 2p lies far down, among the s bands, which pull its lower mark down to −14.2 eV, and can pull its centre too, which comes out at −7.62 eV, so neither is given as a value.", "Within 1.5 eV of the Fermi level the density of states, per eV and atom and averaged over about 0.1 eV, is highest (1.10) at −1.30 eV. It stays above half of that from −2.73 to −0.28 eV, which reaches beyond those 1.5 eV. Within 1.5 eV of the Fermi level it is lowest (0.000) at the upper end of that range.", "The remaining notes are on the crystal's structure and ground state.", "An estimate puts this formula's other structure higher. It rests on a stored DFT result in our DFT code's r²SCAN+rVV10, shifted by a fit to the scale of our DFT code's r²SCAN. Only the shift depends on a structure that a learned potential relaxed."]}, "run_times": {"this_property": ["Our DFT code, r²SCAN single point with density of states (12 atoms, 7×7×7 k-mesh, 2,028-point k-mesh for the density of states): 75 s on 16 vCPUs (AMD EPYC)."]}}